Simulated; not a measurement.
{"formula": "KCm2NbO6", "space_group": "C2/m", "property": "orbital make-up of the electronic states", "method": {"name": "r²SCAN, with Löwdin's projections of the states", "program": "our DFT code", "known_error": "In our tests on 61 crystals, our DFT code and VASP agreed within 0.05 eV on a centre and 1 point on a share nine times in ten, but another choice of orbitals often changes a share by 10 to 60% of itself, and typically moves a centre by 0.1 eV, or by 0.3 for an early metal's d and 0.7 for a metal's p."}, "notes": ["Our DFT code projects the states on free atoms' orbitals, made orthogonal by Löwdin's method, and our own script averages over energy, so counts and shares are approximate.", "A shell's centre is the mean energy of the middle 80% of its filled states, over all its element's atoms, and its marks are the means around their 10% and 90% points. Its count includes its share of the bonds, so a formally empty shell has one too.", "What a shell has below the lowest energy that is counted, as in the 2s bands of N, O and F, is left out, so its count can be short.", "Energies are from the valence-band top, and states are counted down to −12 eV, or −17 for K 3p. A shell may have gaps between its marks, so its centre is a mean and needn't be a level. Weight in a distant band can pull a mark far out, and the centre too.", "In reality the 5f states of Cm are much changed by spin–orbit coupling and by correlation, which are left out, so their figures are only a rough guide.", "The shares of the highest filled and the lowest empty state are means over any states that are degenerate with them. Those within 0.3 eV can differ, since a flatter band nearby can outweigh that state.", "The rest of the states lies in shells that aren't named, such as most elements' outer s, or in no orbital, as between the atoms. Most metals' empty p shells aren't projected on, so their neighbours' counts and shares take in part of that weight.", "The d shell of Cm is wide enough to take in part of the neighbours' states, so its weight in the filled states can be too high.", "The remaining notes are on the crystal's structure and ground state.", "Nearly all the compounds of Cm from which the hull is built are copies of like elements' compounds, so a missing competing phase is likelier than usual.", "The gap in r²SCAN is typically 20 to 30% too narrow, by our tests.", "With spin–orbit coupling a gap in r²SCAN is usually too narrow, so it needn't be nearer the real one than the gap without.", "r²SCAN can choose the wrong magnetic order, or give one to a crystal that really has none."], "caution": "The crystal's structure or ground state is in some doubt; see the notes after the results.", "structure": {"cell": {"a": 12.536, "b": 5.686, "c": 8.716, "beta": 105.95}, "sites": [["K", "4i", 0.1155, 0, 0.4784], ["Cm", "4i", 0.1292, 0, 0.9295], ["Cm", "4i", 0.4115, 0, 0.7969], ["Nb", "4i", 0.3411, 0, 0.2973], ["O", "4g", 0, 0.2509, 0], ["O", "4i", 0.3265, 0, 0.5009], ["O", "8j", 0.0479, 0.2667, 0.7091], ["O", "8j", 0.2348, 0.2343, 0.168]], "relaxed_in": "r²SCAN", "starting_structure": "a guess, made by putting other elements into another crystal's structure, with its cell estimated from like compounds, by learned potentials and a fit to DFT's volumes"}, "values": {"filled_shells": {"K 3p": {"electrons_per_atom": 5.9, "centre_eV": -13.26, "lower_mark_eV": -13.6, "upper_mark_eV": -12.9}, "Cm 6d": {"electrons_per_atom": 1.1, "centre_eV": -3.75, "lower_mark_eV": -5.0, "upper_mark_eV": -2.0}, "Cm 5f": {"electrons_per_atom": 7.1, "centre_eV": -1.33, "lower_mark_eV": -2.8, "upper_mark_eV": -0.7}, "Nb 4d": {"electrons_per_atom": 2.6, "centre_eV": -4.69, "lower_mark_eV": -5.2, "upper_mark_eV": -3.5}, "O 2p": {"electrons_per_atom": 4.9, "centre_eV": -3.28, "lower_mark_eV": -4.9, "upper_mark_eV": -1.6}}, "shares_within_0.3_eV_of_the_valence_band_top_percent": {"Cm 5f": 56, "O 2p": 41, "Cm 6d": 2, "the rest": 2}, "shares_within_0.3_eV_of_the_conduction_band_bottom_percent": {"Nb 4d": 49, "Cm 5f": 16, "O 2p": 15, "Cm 6d": 14, "the rest": 6}, "shares_of_the_highest_filled_state_percent": {"Cm 5f": 51, "O 2p": 45, "Cm 6d": 2, "the rest": 1}, "shares_of_the_lowest_empty_state_percent": {"Cm 6d": 38, "Nb 4d": 22, "Cm 5f": 17, "O 2p": 15, "the rest": 8}}, "ground_state": {"method": "r²SCAN", "program": "our DFT code", "energy_above_hull_meV_per_atom": 0, "magnetic_order": "antiferromagnetic"}, "notes_on_the_results": {"notes": ["The highest energy at which K 3p holds most of the states is −12.87 eV, and the next band begins 7.25 eV above that.", "The remaining notes are on the crystal's structure and ground state.", "The ground state's band edges weren't searched for again with spin–orbit coupling, so its gap with that may be too wide."]}, "run_times": {"this_property": ["Our DFT code, r²SCAN single point with density of states (40 atoms, 5×5×5 k-mesh, 11×11×11 k-mesh for the density of states, spin-polarised): 11 min on 16 vCPUs (Intel Xeon)."]}}